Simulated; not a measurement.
{"material": "amorphous Si₅₉Sc₂₄Ta₁₂Sr₅ oxynitride with 8% N", "family": "silicate, aluminate and oxynitride glasses", "design": {"Al": 0, "Mg": 0, "Sr": 5, "La": 0, "Y": 0, "Sc": 24, "Ta": 12, "Ti": 0, "nitrogen": 8}, "nominal_atomic_percent": {"Si": 20.94, "Sc": 8.52, "Ta": 4.26, "Sr": 1.77, "O": 59.34, "N": 5.16}, "method": "One small cell of this glass, which a learned potential quenched from the melt. r²SCAN in the DFT code relaxed the atoms without spin, in a cell whose volume the potential had set, and HSE06 was run on the result. A gap lies between a cell's highest filled and lowest empty levels at Γ, so tail and defect states count. The formation energy is from the elements' crystals and O₂ and N₂ molecules, with no correction. The quench is many orders of magnitude faster than any real melt's, and the glass has no hydrogen or pores, so a deposited film may be denser or lighter. This composition may crystallise, unmix or lose nitrogen when it is really melted.", "check_against_measurements": "None of these values has been checked against measurements.", "atoms_in_the_cell": {"N": 4, "O": 46, "Sc": 6, "Si": 16, "Sr": 1, "Ta": 4}, "shows_crystalline_order": false, "formation_energy_ev_per_atom": -2.916, "r2scan_gap_ev": 3.23, "hse06_gap_ev": 4.272, "relaxation": {"converged": true, "steps": 10, "energy_change_ev": -0.172, "largest_force_left_ev_per_angstrom": 0.029}, "structure_from_the_learned_potential": {"cubic_cell_side_angstrom": 10.262, "positions_angstrom": {"N": [[5.972, 9.696, 5.894], [4.982, 7.01, 0.329], [8.941, 3.889, 6.692], [2.186, 1.21, 2.156]], "O": [[0.941, 4.135, 1.319], [1.052, 0.222, 4.518], [3.719, 8.472, 8.928], [2.931, 5.759, 1.992], [8.621, 4.019, 9.708], [4.694, 1.341, 5.116], [9.401, 6.328, 5.527], [6.0, 6.126, 2.86], [6.403, 8.679, 8.615], [2.114, 8.813, 2.771], [7.336, 2.29, 1.248], [7.594, 6.946, 0.825], [9.167, 8.561, 9.588], [3.069, 1.221, 9.74], [10.147, 10.024, 1.693], [6.747, 6.919, 5.279], [8.979, 7.928, 3.342], [0.317, 5.79, 3.343], [2.339, 3.664, 3.401], [4.967, 5.093, 5.083], [10.224, 6.515, 0.834], [3.483, 3.31, 1.013], [8.72, 4.491, 1.957], [1.076, 8.79, 7.937], [3.309, 9.131, 5.124], [2.008, 9.214, 0.366], [4.919, 1.133, 1.38], [7.465, 4.409, 4.443], [0.914, 0.943, 8.28], [7.143, 9.889, 1.203], [9.734, 2.757, 4.315], [6.386, 4.666, 0.725], [0.089, 5.871, 7.975], [8.643, 1.064, 8.501], [1.036, 7.808, 4.83], [2.559, 5.376, 6.845], [8.583, 8.951, 6.814], [1.981, 2.4, 5.706], [7.965, 6.405, 7.696], [6.621, 0.834, 3.382], [4.337, 3.306, 7.806], [3.498, 0.32, 7.264], [1.28, 3.657, 8.398], [5.283, 6.813, 7.679], [2.322, 5.969, 9.401], [7.434, 1.958, 5.507]], "Sc": [[9.615, 2.805, 8.385], [2.694, 2.349, 7.644], [2.878, 7.163, 0.541], [4.57, 5.006, 7.053], [8.886, 6.488, 9.595], [8.648, 8.715, 1.484]], "Si": [[3.43, 1.68, 1.038], [6.18, 6.216, 1.221], [10.142, 5.259, 1.844], [6.313, 0.937, 4.943], [1.625, 5.246, 8.172], [9.11, 5.546, 6.883], [9.944, 7.049, 4.217], [6.342, 5.606, 4.372], [1.869, 9.122, 4.357], [2.478, 4.223, 1.854], [5.169, 7.714, 9.077], [7.753, 3.792, 0.824], [1.467, 9.979, 1.746], [6.5, 0.968, 1.761], [4.307, 10.194, 5.885], [8.388, 3.268, 5.205]], "Sr": [[2.732, 5.89, 4.452]], "Ta": [[9.594, 9.742, 8.214], [6.863, 8.107, 6.78], [1.273, 2.125, 4.064], [2.392, 9.849, 8.778]]}}, "structure_relaxed_by_dft": {"cubic_cell_side_angstrom": 10.262, "positions_angstrom": {"N": [[5.956, 9.687, 5.899], [5.005, 6.993, 0.312], [8.96, 3.872, 6.703], [2.186, 1.192, 2.133]], "O": [[0.919, 4.138, 1.328], [1.06, 0.227, 4.511], [3.777, 8.492, 8.929], [2.934, 5.74, 1.988], [8.641, 3.924, 9.735], [4.668, 1.323, 5.112], [9.423, 6.303, 5.534], [6.055, 6.121, 2.844], [6.476, 8.648, 8.615], [2.118, 8.793, 2.768], [7.341, 2.292, 1.298], [7.609, 6.975, 0.792], [9.193, 8.68, 9.613], [3.067, 1.215, 9.721], [10.149, 9.988, 1.735], [6.762, 6.904, 5.278], [8.939, 7.944, 3.395], [0.313, 5.828, 3.318], [2.304, 3.649, 3.407], [4.95, 5.103, 5.057], [10.234, 6.517, 0.812], [3.461, 3.306, 0.996], [8.697, 4.528, 1.957], [1.094, 8.786, 7.898], [3.308, 9.117, 5.108], [1.986, 9.189, 0.351], [4.912, 1.147, 1.371], [7.454, 4.394, 4.47], [0.878, 0.906, 8.357], [7.116, 9.905, 1.199], [9.707, 2.731, 4.317], [6.404, 4.662, 0.693], [0.089, 5.858, 8.001], [8.632, 1.068, 8.388], [1.029, 7.815, 4.841], [2.545, 5.418, 6.834], [8.589, 8.944, 6.759], [1.948, 2.412, 5.735], [7.98, 6.4, 7.701], [6.596, 0.828, 3.392], [4.325, 3.339, 7.792], [3.458, 0.313, 7.245], [1.323, 3.658, 8.414], [5.301, 6.837, 7.64], [2.345, 5.981, 9.39], [7.402, 1.951, 5.534]], "Sc": [[9.634, 2.794, 8.421], [2.742, 2.346, 7.728], [2.915, 7.14, 0.547], [4.535, 5.036, 7.031], [8.929, 6.637, 9.576], [8.621, 8.752, 1.548]], "Si": [[3.417, 1.674, 1.025], [6.222, 6.205, 1.2], [10.126, 5.273, 1.83], [6.285, 0.925, 4.952], [1.63, 5.248, 8.173], [9.123, 5.535, 6.899], [9.934, 7.06, 4.221], [6.339, 5.598, 4.366], [1.864, 9.116, 4.347], [2.454, 4.203, 1.854], [5.212, 7.713, 9.067], [7.758, 3.775, 0.836], [1.466, 9.96, 1.745], [6.481, 0.978, 1.768], [4.284, 10.185, 5.893], [8.377, 3.249, 5.232]], "Sr": [[2.705, 5.901, 4.43]], "Ta": [[9.595, 9.775, 8.174], [6.874, 8.104, 6.769], [1.261, 2.129, 4.103], [2.392, 9.804, 8.782]]}}, "run_times": ["a learned potential's quench at 7 K/ps in LAMMPS, 4 melts to a run, 4 runs (400 atoms): 2,706 to 3,769 s each on 4 vCPUs (AMD EPYC, Intel Xeon).", "a learned potential's quench of 6 small cells in LAMMPS (81 atoms): 255 s on 4 vCPUs (AMD EPYC).", "r²SCAN relaxation, 6 runs (77 to 82 atoms): 57 to 88 s each on 16 vCPUs (Intel Xeon).", "r²SCAN single point, 6 runs (77 to 82 atoms): 6 to 17 s each on 16 vCPUs (AMD EPYC, Intel Xeon).", "HSE06 single point, 6 runs (77 to 82 atoms): 25 to 49 s each on 16 vCPUs (Intel Xeon)."]}